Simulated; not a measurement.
{"formula": "Cs2TlTa6Cl18", "space_group": "R-3", "property": "magnetic ground state among collinear orders", "method": {"name": "r²SCAN+rVV10", "program": "dft", "known_error": "On insulators without a U in our tests, it told rightly whether a magnet has a net moment or is an antiferromagnet in 124 of 135, missed measured ordered moments by 0.4 μB on average, and gave an order to 9 of 22 that really have none. Its competing phases and elements may have used any of our builds. Put on one zero, their energies agreed within 0.13 meV per atom in nine of ten, but about one magnetic run in fifty ended in another state."}, "notes": ["The moments are spins alone, and a site's is that within a sphere whose radius is about 0.4 of its atom's shortest bond.", "A label such as Cl1 counts that element's sites, in the structure's order.", "The values leave out spin–orbit coupling."], "caution": "Some of these results are doubtful; see the notes after them.", "structure": {"cell": {"a": 9.517, "c": 26.718}, "sites": [["Cs", "6c", 0, 0, 0.2803], ["Tl", "3a", 0, 0, 0], ["Ta", "18f", 0.0245, 0.189, 0.5446], ["Cl", "18f", 0.0287, 0.2219, 0.395], ["Cl", "18f", 0.0337, 0.2815, 0.9324], ["Cl", "18f", 0.0794, 0.4942, 0.8327]], "relaxed_in": "r²SCAN+rVV10", "starting_structure": "a guess, made by putting other elements into another crystal's structure, and relaxing or resizing it with learned potentials"}, "values": {"magnetic_order": "antiferromagnetic", "kind_of_order_is_decided_in_this_method": true, "net_moment_μB_per_formula_unit": 0.0, "site_moments_μB": {"Ta": [0.06, -0.06], "Cl1": [0.01, -0.01], "Cl3": [0.02, -0.02]}, "list_of_orders": [{"order": "the ground state's order (spins opposed in none of the Ta–Ta pairs at 6.61 Å and 1/3 at 7.38 Å)", "energy_meV_per_magnetic_atom": -0.4}, {"order": "spins opposed in 2/3 of the Ta–Ta pairs at 6.61 Å and 2/3 at 7.38 Å", "energy_meV_per_magnetic_atom": -0.3}, {"order": "spins opposed in 2/3 of the Ta–Ta pairs at 6.61 Å and 5/9 at 7.38 Å", "energy_meV_per_magnetic_atom": -0.2}, {"order": "parallel spins", "energy_meV_per_magnetic_atom": 0}]}, "ground_state": {"method": "r²SCAN+rVV10", "program": "dft", "energy_above_hull_meV_per_atom": 0}, "notes_on_the_results": {"notes": ["By their coarse meshes of k-points, the list's energies can be several meV off.", "Spins are parallel out to 6.92 Å, and opposed in 1/3 of the Ta–Ta pairs at 7.38 Å and in all at 7.65 Å. Each spin is spread over several atoms or lies between them. The spin density's absolute value adds up to 1.16 μB per formula unit, and the moments within atomic spheres, without their signs, to 0.57. The state that counts as parallel spins has a net moment of 1.00 μB per formula unit.", "This is the lowest state found from six collinear starts. The list's distances and energies, per Ta, are from rougher runs with fewer k-points, on the structure relaxed from parallel spins. With the full k-points, and relaxed only where that promised a gain, this state lies 0.2 meV per Ta below parallel spins. Relaxing this order promised next to no gain, so its structure is the one to which the parallel start relaxed. The list leaves out the starts that lost their opposed spins, or that were compared only on other k-points. On the structure relaxed from parallel spins, this order lies 0.2 meV per Ta below them with the full k-points, and 0.2 below them with a finer mesh.", "The ground state's band edges weren't searched for again with spin–orbit coupling, so its gap with that may be too wide.", "In r²SCAN+rVV10, a gap as narrow as this crystal's is often half the real one, or less."]}}